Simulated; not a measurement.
{"formula": "TaPt6Cu", "space_group": "P4/mmm", "property": "Bader charges", "method": {"name": "r²SCAN, with Bader's analysis of the density", "program": "our DFT code", "known_error": "In our tests on over 100 crystals, our DFT code's and VASP's mean charges of an element differed by 0.01 e in the median, and by about 0.3 e at most, in perchlorates, where our DFT code's match a calculation with all the electrons."}, "notes": ["Sites are numbered by element in the order of the structure's list, and are given only where an element's atoms differ by 0.05 e or more.", "A Bader charge is not an oxidation state: in a salt it's usually smaller, and in an alloy it also counts how the atoms share the space.", "Our own script averages the atoms' charges, and gives any maximum of the density on a bond between two like atoms of a non-metal or metalloid to those atoms.", "Electrons between the atoms, as in an electride, count as an atom's unless the density has a maximum there.", "The values leave out spin–orbit coupling."], "values": {"mean_charges_e": {"Ta": 1.9, "Pt": -0.39, "Cu": 0.43}, "charges_of_unlike_sites_e": {"Pt1": -0.53, "Pt2": -0.22, "Pt3": -0.39}, "mean_basin_volumes_Å3": {"Ta": 11.3, "Pt": 16.4, "Cu": 10.4}}, "structure": {"cell": {"a": 3.944, "c": 7.721}, "sites": [["Ta", "1a", 0, 0, 0], ["Pt", "1c", 0.5, 0.5, 0], ["Pt", "1d", 0.5, 0.5, 0.5], ["Pt", "4i", 0, 0.5, 0.2499], ["Cu", "1b", 0, 0, 0.5]], "relaxed_in": "r²SCAN", "starting_structure": "a guess, made by putting other elements into another crystal's structure, and relaxing or resizing it with learned potentials"}, "ground_state": {"method": "r²SCAN", "program": "our DFT code", "energy_above_hull_meV_per_atom": 0, "magnetic_order": "none"}, "run_times": {"this_property": ["Our DFT code, r²SCAN single point with Bader charges (8 atoms, 810 k-points): 28 s on 4 vCPUs (AMD EPYC)."]}}